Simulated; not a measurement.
{"formula": "FrCuPaS3", "space_group": "Cmcm", "property": "effective masses", "method": {"name": "r²SCAN+rVV10 without spin–orbit coupling or phonons, as the bare bands' conductivity masses, averaged over each edge's carriers at 300 K", "program": "The DFT code and BoltzTraP2 26.3.1"}, "notes": ["A carrier's mass is the harmonic mean over directions.", "The distance to the next band is the least at one k-point, among the states within 0.1 eV of the edge.", "The masses are averaged over magnetic domains.", "The moments are held in their order, which a real crystal may have lost at 300 K. Another order, even of nearly the same energy, can halve or double a heavy mass.", "Values are capped at 50 mₑ. A heavier mass is only rough, and the interpolation's noise can make it far too light.", "In reality an actinide's 5f bands are much changed by spin–orbit coupling and by correlation, which are left out, so the figures for any edge that is made of them are only a rough guide.", "The remaining notes are on the crystal's structure and ground state.", "Nearly all the compounds of Fr from which the hull is built are copies of like elements' compounds, so a missing competing phase is likelier than usual.", "Few compounds of Pa have been made, so a missing competing phase is likelier than usual.", "A partly filled 5f shell has several states in r²SCAN, and a calculation can end in one that is up to 0.1 eV per atom above the lowest, with another gap and another ranking of the magnetic orders.", "r²SCAN puts the filled 5f levels of protactinium too high and the empty ones too low, so the real gap may be much wider than r²SCAN's.", "With spin–orbit coupling a gap in r²SCAN+rVV10 is usually too narrow, so it needn't be nearer the real one than the gap without.", "r²SCAN+rVV10 can choose the wrong magnetic order, or give one to a crystal that really has none."], "caution": "Some of these results are doubtful; see the notes after them.", "structure": {"cell": {"a": 4.044, "b": 15.476, "c": 10.437}, "sites": [["Fr", "4c", 0, 0.2604, 0.25], ["Cu", "4c", 0, 0.5346, 0.25], ["Pa", "4a", 0, 0, 0], ["S", "4c", 0, 0.9497, 0.25], ["S", "8f", 0, 0.3871, 0.5614]], "relaxed_in": "r²SCAN+rVV10", "starting_structure": "a guess, made by putting other elements into another crystal's structure, with its cell estimated from like compounds, by learned potentials and a fit to DFT's volumes"}, "values": {"electron_mass_mₑ": 7.4, "electron_masses_by_direction_mₑ": {"along a": 3.8, "along c": 9.8, "along b": 27}, "electron_density_of_states_mass_mₑ": 12, "effective_density_of_conduction_states_at_300_K_per_cm3": 1e+21, "distance_to_the_next_conduction_band_of_its_spin_eV": 0.0, "hole_mass_mₑ": 37, "hole_masses_by_direction_mₑ": {"along a": 18, "along c": 48, "along b": "over 50"}, "hole_density_of_states_mass_mₑ": 22, "effective_density_of_valence_states_at_300_K_per_cm3": 2.5e+21, "distance_to_the_next_valence_band_of_its_spin_eV": 0.0}, "ground_state": {"method": "r²SCAN+rVV10", "program": "dft", "energy_above_hull_meV_per_atom": 0, "magnetic_order": "antiferromagnetic"}, "notes_on_the_results": {"notes": ["Holes: 18.0 mₑ along a, 47.5 along c and 250 along b, with a harmonic mean of 37.2. Their density-of-states mass, with all bands and valleys, is 21.6 mₑ. At the edge's own wavevector, the next band of its spin lies 0.01 eV lower. Among the states within 0.1 eV of the edge, that vertical distance falls to zero.", "The gap of these bands, 0.72 eV, is well under HSE06's, 2.25, so their edges may be other states than the real ones, or have other shapes.", "The magnetic cell is twice as large as the crystal's primitive cell. That folds the bands, so the next band can be the same one, brought from another wavevector.", "The remaining notes are on the crystal's structure and ground state.", "The ground state's moments on protactinium are the spins alone, without the orbital moments that spin–orbit coupling brings. The real moments on protactinium, and their order, may be quite different, or they may vanish.", "The ground state's band edges weren't searched for again with spin–orbit coupling, so its gap with that may be too wide."], "on_the_method": {"known_error": "We have no test on magnets or on bands as narrow as its electrons' and holes', whose masses depend strongly on the functional, and whose real carriers often hop as small polarons."}}, "run_times": {"this_property": ["r²SCAN+rVV10 single point with band energies, 6 runs (24 atoms, 60 k-points, spin-polarised): from 6.4 min (bands at 218 k-points) to 12 min (bands at 320 k-points) on 16 vCPUs (Intel Xeon), summing to 57 min.", "BoltzTraP2, band interpolation and Boltzmann transport (24 atoms, 24 bands, 486 irreducible k-points): 7 s on 4 vCPUs (AMD EPYC).", "Together these used 15 vCPU-hours."]}}